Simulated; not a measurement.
{"series": "Reactions with SiCl4 in the gas: exchange of ligands, by its Si–Cl, at a precursor's H", "what_changes": "the precursor, which may be a fragment of one or the product of its earlier exchanges, and may never have been made", "about": "These values are gathered from the members' own records, and the series may have further members that aren't given here. A pair of members is compared in the methods that have both. The methods disagree on it if two put it in opposite orders, each by more than any stated margin, and it's otherwise too close to tell if one is within that margin. Signs are counted likewise. A percentage is null where the mean size is within the margin. Agreement between methods doesn't show that they're right.", "quantities": [{"quantity": "the reaction's enthalpy at 298 K, in kJ/mol", "methods_and_checks": ["Single points in def2-TZVPD in PySCF, on ωB97X-D3(BJ) structures (or in a few cases ωB97X-V's) that the learned potential OrbMol-v2 proposed, with harmonic thermal terms. Each is one reaction of free molecules in the gas, which was listed by rule, and the pair may react faster in another way. Against measurements on small molecules, ωB97M-V missed three of our five marks. Its reaction enthalpies are off by 7 kJ/mol on average (8%) in 27 cases with no transition metal, which passed, and by 20 (24%) in 14 with one, which missed. Its 16 rates of abstraction are off threefold on average, which passed. Its 12 other rates are off twentyfold, and their changes between like cases by 106%, which missed. The worst are its only two of transition metals: Ti(NMe2)4 with NH3 is ten million times too slow, for no known reason, and Fe(CO)4 with H2, which changes spin, 20,000 times too fast. Its 20 activation energies are off by 7 kJ/mol (42%), which missed. In that order CCSD(T), which lacks that Ti case, is off by 6%, 16%, elevenfold, eightfold and 21%. Four more cases have no calculated rate. Nearly all the rates are of silanes and germanes, and none is of Mo, W, Ru, Rh or Ir, nor of an exchange between centres, a silylation, an addition to an oxo or a transfer of O."], "members": [{"member": "GeH4 + SiCl4 → GeH3Cl + SiHCl3", "ωB97M-V": 22.6, "PW6B95-D3(BJ)": 19.9, "PBE0-D3(BJ)": 21.0, "r²SCAN-D4": 23.9}, {"member": "MoH2Cp2 + SiCl4 → MoHCp2Cl + SiHCl3 (Cp is cyclopentadienyl, C5H5)", "ωB97M-V": 27.6, "PW6B95-D3(BJ)": 21.0, "PBE0-D3(BJ)": 27.2, "r²SCAN-D4": 25.9}, {"member": "SiH2I2 + SiCl4 → SiHClI2 + SiHCl3", "ωB97M-V": -0.6, "PW6B95-D3(BJ)": -2.3, "PBE0-D3(BJ)": -1.4, "r²SCAN-D4": -0.6}, {"member": "SiH3N(CH3)2 + SiCl4 → SiH2ClN(CH3)2 + SiHCl3", "ωB97M-V": -26.3, "PW6B95-D3(BJ)": -27.1, "PBE0-D3(BJ)": -27.0, "r²SCAN-D4": -26.4}, {"member": "WH2Cp2 + SiCl4 → WHCp2Cl + SiHCl3 (Cp is cyclopentadienyl, C5H5)", "ωB97M-V": 22.1, "PW6B95-D3(BJ)": 16.8, "PBE0-D3(BJ)": 22.3, "r²SCAN-D4": 22.1}], "agreement": {"margin": 4.0, "all methods": {"on_each_member's_sign": {"agree": 4, "disagree": 0, "too_close_to_tell": 1}, "on_each_pair's_order": {"agree": 7, "disagree": 0, "too_close_to_tell": 3}}, "PW6B95-D3(BJ) against ωB97M-V": {"on_each_member's_sign": {"agree": 4, "disagree": 0, "too_close_to_tell": 1}, "on_each_pair's_order": {"agree": 8, "disagree": 0, "too_close_to_tell": 2}, "mean_difference": -3.42, "mean_absolute_difference_as_percent_of_the_mean_size": 17.2, "mean_absolute_difference_in_changes_between_members_as_percent_of_their_mean_size": 11.6}, "PBE0-D3(BJ) against ωB97M-V": {"on_each_member's_sign": {"agree": 4, "disagree": 0, "too_close_to_tell": 1}, "on_each_pair's_order": {"agree": 9, "disagree": 0, "too_close_to_tell": 1}, "mean_difference": -0.66, "mean_absolute_difference_as_percent_of_the_mean_size": 3.7, "mean_absolute_difference_in_changes_between_members_as_percent_of_their_mean_size": 3.1}, "r²SCAN-D4 against ωB97M-V": {"on_each_member's_sign": {"agree": 4, "disagree": 0, "too_close_to_tell": 1}, "on_each_pair's_order": {"agree": 7, "disagree": 0, "too_close_to_tell": 3}, "mean_difference": -0.1, "mean_absolute_difference_as_percent_of_the_mean_size": 3.1, "mean_absolute_difference_in_changes_between_members_as_percent_of_their_mean_size": 4.7}}}, {"quantity": "the enthalpy of the fastest path's highest saddle over the free reactants at 298 K, in kJ/mol", "methods_and_checks": ["Single points in def2-TZVPD in PySCF, on ωB97X-D3(BJ) structures (or in a few cases ωB97X-V's) that the learned potential OrbMol-v2 proposed, with harmonic thermal terms. Each is one reaction of free molecules in the gas, which was listed by rule, and the pair may react faster in another way. Against measurements on small molecules, ωB97M-V missed three of our five marks. Its reaction enthalpies are off by 7 kJ/mol on average (8%) in 27 cases with no transition metal, which passed, and by 20 (24%) in 14 with one, which missed. Its 16 rates of abstraction are off threefold on average, which passed. Its 12 other rates are off twentyfold, and their changes between like cases by 106%, which missed. The worst are its only two of transition metals: Ti(NMe2)4 with NH3 is ten million times too slow, for no known reason, and Fe(CO)4 with H2, which changes spin, 20,000 times too fast. Its 20 activation energies are off by 7 kJ/mol (42%), which missed. In that order CCSD(T), which lacks that Ti case, is off by 6%, 16%, elevenfold, eightfold and 21%. Four more cases have no calculated rate. Nearly all the rates are of silanes and germanes, and none is of Mo, W, Ru, Rh or Ir, nor of an exchange between centres, a silylation, an addition to an oxo or a transfer of O."], "members": [{"member": "GeH4 + SiCl4 → GeH3Cl + SiHCl3", "ωB97M-V": 202.0, "PW6B95-D3(BJ)": 189.2, "PBE0-D3(BJ)": 184.8, "r²SCAN-D4": 190.4}, {"member": "MoH2Cp2 + SiCl4 → MoHCp2Cl + SiHCl3 (Cp is cyclopentadienyl, C5H5)", "ωB97M-V": 136.4, "PW6B95-D3(BJ)": 121.4, "PBE0-D3(BJ)": 128.1, "r²SCAN-D4": 133.7}, {"member": "SiH2I2 + SiCl4 → SiHClI2 + SiHCl3", "ωB97M-V": 180.4, "PW6B95-D3(BJ)": 162.3, "PBE0-D3(BJ)": 157.9, "r²SCAN-D4": 166.3}, {"member": "SiH3N(CH3)2 + SiCl4 → SiH2ClN(CH3)2 + SiHCl3", "ωB97M-V": 140.3, "PW6B95-D3(BJ)": 126.8, "PBE0-D3(BJ)": 122.7, "r²SCAN-D4": 127.2}, {"member": "WH2Cp2 + SiCl4 → WHCp2Cl + SiHCl3 (Cp is cyclopentadienyl, C5H5)", "ωB97M-V": 147.3, "PW6B95-D3(BJ)": 132.9, "PBE0-D3(BJ)": 138.4, "r²SCAN-D4": 144.2}], "agreement": {"margin": 4.0, "all methods": {"on_each_member's_sign": {"agree": 5, "disagree": 0}, "on_each_pair's_order": {"agree": 9, "disagree": 1}}, "PW6B95-D3(BJ) against ωB97M-V": {"on_each_member's_sign": {"agree": 5, "disagree": 0}, "on_each_pair's_order": {"agree": 9, "disagree": 0, "too_close_to_tell": 1}, "mean_difference": -14.8, "mean_absolute_difference_as_percent_of_the_mean_size": 9.2, "mean_absolute_difference_in_changes_between_members_as_percent_of_their_mean_size": 7.1}, "PBE0-D3(BJ) against ωB97M-V": {"on_each_member's_sign": {"agree": 5, "disagree": 0}, "on_each_pair's_order": {"agree": 9, "disagree": 0, "too_close_to_tell": 1}, "mean_difference": -14.9, "mean_absolute_difference_as_percent_of_the_mean_size": 9.2, "mean_absolute_difference_in_changes_between_members_as_percent_of_their_mean_size": 21.7}, "r²SCAN-D4 against ωB97M-V": {"on_each_member's_sign": {"agree": 5, "disagree": 0}, "on_each_pair's_order": {"agree": 9, "disagree": 0, "too_close_to_tell": 1}, "mean_difference": -8.92, "mean_absolute_difference_as_percent_of_the_mean_size": 5.5, "mean_absolute_difference_in_changes_between_members_as_percent_of_their_mean_size": 19.1}}}]}